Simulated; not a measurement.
{"series": "Diffusion of Al along interfaces of Ru (hcp)", "what_changes": "the liner or cap", "about": "These values are gathered from the members' own records, and the series may have further members that aren't given here. A pair of members is compared in the methods that have both. The methods disagree on it if two put it in opposite orders, each by more than any stated margin, and it's otherwise too close to tell if one is within that margin. Signs are counted likewise. A percentage is null where the mean size is within the margin. Agreement between methods doesn't show that they're right.", "quantities": [{"quantity": "activation energy in the easiest direction, in eV", "methods_and_checks": ["r²SCAN forms and saddles in the DFT code, from a learned potential's search, with the other methods as single points on those structures, scaled to their own lattices. They're at 0 K, with one defect in a small periodic cell. Each activation energy counts from the lowest state in its own cell, so an interface that binds the mover can have a higher one than the crystal and still carry more. H, B, C, N and O were made to travel only as interstitials. Guests weren't tried inside the liner or cap. This sort missed its lab check, of activation energies along wires' interfaces. Differences between liners or caps were off by 0.39 eV, or 128% of their measured size. Real liners and caps are often amorphous, and ours are crystals."], "members": [{"member": "coincidence interface of Ru(0001) with N-terminated TiN(111)", "r²SCAN": 3.14, "PBEsol": 3.71, "RPBE": 2.83}, {"member": "coincidence interface of Ru(0001) with O-terminated α-quartz SiO2(0001)", "note": "For Al as an interstitial, or on a site beside an interstitial Ru atom, at the interface: in this narrow cell it can travel through its periodic image, by a closed row of displaced atoms or by leaving a part of itself behind, which is no lone defect's route. Such forms, and the hops whose proposed paths do so, were set aside. ", "r²SCAN": 2.23, "PBEsol": 2.08, "RPBE": 2.02}, {"member": "coincidence interface of Ru(0001) with Si-terminated 3C-SiC(111)", "note": "For Al as an interstitial, or on a site beside an interstitial Ru atom, at the interface: the host can rebuild around it into a structure that is 0.36 eV lower in r²SCAN, at the relaxations' settings. That was set aside, so its forms here are only metastable, and a route through rebuilt ones might have a lower top.", "r²SCAN": 3.8, "PBEsol": 3.88, "RPBE": 3.54}, {"member": "coincidence interface of Ru(0001) with Ta-terminated WC-type TaN(0001)", "r²SCAN": 3.6, "PBEsol": 3.93, "RPBE": 3.44}, {"member": "coincidence interface of Ru(0001) with Ti-terminated TiN(111)", "r²SCAN": 3.7, "PBEsol": 3.86, "RPBE": 3.43}, {"member": "coincidence interface of Ru(0001) with β-Si3N4(0001)", "r²SCAN": 2.68, "PBEsol": 2.66, "RPBE": 2.55}], "agreement": {"margin": 0.05, "all methods": {"on_each_member's_sign": {"agree": 6, "disagree": 0}, "on_each_pair's_order": {"agree": 12, "disagree": 1, "too_close_to_tell": 2}}, "PBEsol against r²SCAN": {"on_each_member's_sign": {"agree": 6, "disagree": 0}, "on_each_pair's_order": {"agree": 12, "disagree": 1, "too_close_to_tell": 2}, "mean_difference": 0.162, "mean_absolute_difference_as_percent_of_the_mean_size": 6.8, "mean_absolute_difference_in_changes_between_members_as_percent_of_their_mean_size": 41.6}, "RPBE against r²SCAN": {"on_each_member's_sign": {"agree": 6, "disagree": 0}, "on_each_pair's_order": {"agree": 14, "disagree": 0, "too_close_to_tell": 1}, "mean_difference": -0.223, "mean_absolute_difference_as_percent_of_the_mean_size": 7.0, "mean_absolute_difference_in_changes_between_members_as_percent_of_their_mean_size": 11.3}}}, {"quantity": "segregation energy of the lowest state, in eV (negative where it's bound)", "methods_and_checks": ["r²SCAN forms and saddles in the DFT code, from a learned potential's search, with the other methods as single points on those structures, scaled to their own lattices. They're at 0 K, with one defect in a small periodic cell. Each activation energy counts from the lowest state in its own cell, so an interface that binds the mover can have a higher one than the crystal and still carry more. H, B, C, N and O were made to travel only as interstitials. Guests weren't tried inside the liner or cap. This sort missed its lab check, of activation energies along wires' interfaces. Differences between liners or caps were off by 0.39 eV, or 128% of their measured size. Real liners and caps are often amorphous, and ours are crystals."], "members": [{"member": "coincidence interface of Ru(0001) with N-terminated TiN(111)", "r²SCAN": -0.86, "PBEsol": -1.0, "RPBE": -0.83}, {"member": "coincidence interface of Ru(0001) with O-terminated α-quartz SiO2(0001)", "note": "For Al as an interstitial, or on a site beside an interstitial Ru atom, at the interface: in this narrow cell it can travel through its periodic image, by a closed row of displaced atoms or by leaving a part of itself behind, which is no lone defect's route. Such forms, and the hops whose proposed paths do so, were set aside. ", "r²SCAN": -3.18, "PBEsol": -2.7, "RPBE": -2.51}, {"member": "coincidence interface of Ru(0001) with Si-terminated 3C-SiC(111)", "note": "For Al as an interstitial, or on a site beside an interstitial Ru atom, at the interface: the host can rebuild around it into a structure that is 0.36 eV lower in r²SCAN, at the relaxations' settings. That was set aside, so its forms here are only metastable, and a route through rebuilt ones might have a lower top."}, {"member": "coincidence interface of Ru(0001) with Ta-terminated WC-type TaN(0001)"}, {"member": "coincidence interface of Ru(0001) with Ti-terminated TiN(111)"}, {"member": "coincidence interface of Ru(0001) with β-Si3N4(0001)", "r²SCAN": -0.95, "PBEsol": -0.93, "RPBE": -0.87}]}, {"quantity": "activation energy in the easiest direction less the perfect crystal's, in eV", "methods_and_checks": ["r²SCAN forms and saddles in the DFT code, from a learned potential's search, with the other methods as single points on those structures, scaled to their own lattices. They're at 0 K, with one defect in a small periodic cell. Each activation energy counts from the lowest state in its own cell, so an interface that binds the mover can have a higher one than the crystal and still carry more. H, B, C, N and O were made to travel only as interstitials. Guests weren't tried inside the liner or cap. This sort missed its lab check, of activation energies along wires' interfaces. Differences between liners or caps were off by 0.39 eV, or 128% of their measured size. Real liners and caps are often amorphous, and ours are crystals."], "members": [{"member": "coincidence interface of Ru(0001) with N-terminated TiN(111)", "r²SCAN": -1.62, "PBEsol": -1.33, "RPBE": -1.6}, {"member": "coincidence interface of Ru(0001) with O-terminated α-quartz SiO2(0001)", "note": "For Al as an interstitial, or on a site beside an interstitial Ru atom, at the interface: in this narrow cell it can travel through its periodic image, by a closed row of displaced atoms or by leaving a part of itself behind, which is no lone defect's route. Such forms, and the hops whose proposed paths do so, were set aside. ", "r²SCAN": -2.52, "PBEsol": -2.96, "RPBE": -2.41}, {"member": "coincidence interface of Ru(0001) with Si-terminated 3C-SiC(111)", "note": "For Al as an interstitial, or on a site beside an interstitial Ru atom, at the interface: the host can rebuild around it into a structure that is 0.36 eV lower in r²SCAN, at the relaxations' settings. That was set aside, so its forms here are only metastable, and a route through rebuilt ones might have a lower top.", "r²SCAN": -0.96, "PBEsol": -1.16, "RPBE": -0.89}, {"member": "coincidence interface of Ru(0001) with Ta-terminated WC-type TaN(0001)", "r²SCAN": -1.16, "PBEsol": -1.11, "RPBE": -1.0}, {"member": "coincidence interface of Ru(0001) with Ti-terminated TiN(111)", "r²SCAN": -1.05, "PBEsol": -1.18, "RPBE": -1.01}, {"member": "coincidence interface of Ru(0001) with β-Si3N4(0001)", "r²SCAN": -2.07, "PBEsol": -2.38, "RPBE": -1.88}], "agreement": {"margin": 0.05, "all methods": {"on_each_member's_sign": {"agree": 6, "disagree": 0}, "on_each_pair's_order": {"agree": 12, "disagree": 1, "too_close_to_tell": 2}}, "PBEsol against r²SCAN": {"on_each_member's_sign": {"agree": 6, "disagree": 0}, "on_each_pair's_order": {"agree": 12, "disagree": 1, "too_close_to_tell": 2}, "mean_difference": -0.123, "mean_absolute_difference_as_percent_of_the_mean_size": 15.1, "mean_absolute_difference_in_changes_between_members_as_percent_of_their_mean_size": 42.4}, "RPBE against r²SCAN": {"on_each_member's_sign": {"agree": 6, "disagree": 0}, "on_each_pair's_order": {"agree": 14, "disagree": 0, "too_close_to_tell": 1}, "mean_difference": 0.0983, "mean_absolute_difference_as_percent_of_the_mean_size": 6.3, "mean_absolute_difference_in_changes_between_members_as_percent_of_their_mean_size": 11.0}}}, {"quantity": "activation energy of that mover's dilute flux in the easiest direction less the perfect crystal's, in eV (with the segregation energy counted)", "methods_and_checks": ["r²SCAN forms and saddles in the DFT code, from a learned potential's search, with the other methods as single points on those structures, scaled to their own lattices. They're at 0 K, with one defect in a small periodic cell. Each activation energy counts from the lowest state in its own cell, so an interface that binds the mover can have a higher one than the crystal and still carry more. H, B, C, N and O were made to travel only as interstitials. Guests weren't tried inside the liner or cap. This sort missed its lab check, of activation energies along wires' interfaces. Differences between liners or caps were off by 0.39 eV, or 128% of their measured size. Real liners and caps are often amorphous, and ours are crystals."], "members": [{"member": "coincidence interface of Ru(0001) with N-terminated TiN(111)", "r²SCAN": -2.48, "PBEsol": -2.33, "RPBE": -2.43}, {"member": "coincidence interface of Ru(0001) with O-terminated α-quartz SiO2(0001)", "note": "For Al as an interstitial, or on a site beside an interstitial Ru atom, at the interface: in this narrow cell it can travel through its periodic image, by a closed row of displaced atoms or by leaving a part of itself behind, which is no lone defect's route. Such forms, and the hops whose proposed paths do so, were set aside. ", "r²SCAN": -5.7, "PBEsol": -5.66, "RPBE": -4.92}, {"member": "coincidence interface of Ru(0001) with Si-terminated 3C-SiC(111)", "note": "For Al as an interstitial, or on a site beside an interstitial Ru atom, at the interface: the host can rebuild around it into a structure that is 0.36 eV lower in r²SCAN, at the relaxations' settings. That was set aside, so its forms here are only metastable, and a route through rebuilt ones might have a lower top.", "r²SCAN": -1.56, "PBEsol": -1.75, "RPBE": -1.46}, {"member": "coincidence interface of Ru(0001) with Ta-terminated WC-type TaN(0001)", "r²SCAN": -1.48, "PBEsol": -1.42, "RPBE": -1.3}, {"member": "coincidence interface of Ru(0001) with Ti-terminated TiN(111)", "r²SCAN": -1.33, "PBEsol": -1.5, "RPBE": -1.26}, {"member": "coincidence interface of Ru(0001) with β-Si3N4(0001)", "r²SCAN": -3.02, "PBEsol": -3.31, "RPBE": -2.75}], "agreement": {"margin": 0.05, "all methods": {"on_each_member's_sign": {"agree": 6, "disagree": 0}, "on_each_pair's_order": {"agree": 14, "disagree": 1}}, "PBEsol against r²SCAN": {"on_each_member's_sign": {"agree": 6, "disagree": 0}, "on_each_pair's_order": {"agree": 14, "disagree": 1}, "mean_difference": -0.0667, "mean_absolute_difference_as_percent_of_the_mean_size": 5.8, "mean_absolute_difference_in_changes_between_members_as_percent_of_their_mean_size": 11.5}, "RPBE against r²SCAN": {"on_each_member's_sign": {"agree": 6, "disagree": 0}, "on_each_pair's_order": {"agree": 14, "disagree": 0, "too_close_to_tell": 1}, "mean_difference": 0.242, "mean_absolute_difference_as_percent_of_the_mean_size": 9.3, "mean_absolute_difference_in_changes_between_members_as_percent_of_their_mean_size": 15.8}}}]}